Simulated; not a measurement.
{"series": "Adsorption of compounds of Al on β-Si₃N₄(0001) with 6.0 NH₂ and 6.0 NH per nm²", "what_changes": "the ligands", "about": "These values are gathered from the members' own records, and the series may have further members that aren't given here. A pair of members is compared in the methods that have both. The methods disagree on it if two put it in opposite orders, each by more than any stated margin, and it's otherwise too close to tell if one is within that margin. Signs are counted likewise. A percentage is null where the mean size is within the margin. Agreement between methods doesn't show that they're right.", "quantities": [{"quantity": "adsorption energy, in eV", "methods_and_checks": ["Plane-wave PAW DFT, with one adsorbate in a periodic slab's cell. A learned potential proposed the poses, r²SCAN+rVV10 relaxed the best, and the other functionals took its lowest structure, which they relaxed again on metals and left as it was elsewhere, so another form may be lower in them. Each value is for the lowest structure found in which the adsorbate stays whole, counted from the clean slab and the free adsorbate, and is negative for binding. A member that reacted in every start, or in effect in its lowest structure, is missing. Reactions weren't searched for and no barrier was calculated, so a member with no remark on a lower product may be only metastable too. Members can also differ in their cell, as each one's coverage shows, and unlike surfaces in their slab's thickness and in how fully they're ended."], "members": [{"member": "AlCl3", "note": "0.7 per nm²; Al bonded to the surface's N at 1.92 Å; counted from the monomer, though its vapour can be largely dimers; its class is unchecked against measurements", "r²SCAN+rVV10": -2.4, "rev-vdW-DF2": -2.18, "RPBE-D3": -2.24, "HSE06-D3": -2.56, "ωB97M-V": -2.38}, {"member": "AlMeCl2", "note": "0.7 per nm²; Al bonded to the surface's N at 1.95 Å, hydrogen-bonded; counted from the monomer, though its vapour can be largely dimers; its class is unchecked against measurements", "r²SCAN+rVV10": -2.08, "rev-vdW-DF2": -1.87, "RPBE-D3": -1.93, "HSE06-D3": -2.22, "ωB97M-V": -2.05}, {"member": "AlHMe2", "note": "0.7 per nm²; Al bonded to the surface's N at 2.00 Å; counted from the monomer, though its vapour can be largely dimers; its class is unchecked against measurements", "r²SCAN+rVV10": -1.64, "rev-vdW-DF2": -1.45, "RPBE-D3": -1.51, "HSE06-D3": -1.72, "ωB97M-V": -1.6}, {"member": "AlMe2Cl", "note": "0.7 per nm²; Al bonded to the surface's N at 1.99 Å, hydrogen-bonded; counted from the monomer, though its vapour can be largely dimers; its class is unchecked against measurements", "r²SCAN+rVV10": -1.78, "rev-vdW-DF2": -1.6, "RPBE-D3": -1.65, "HSE06-D3": -1.9, "ωB97M-V": -1.75}, {"member": "AlMe3", "note": "0.7 per nm²; Al bonded to the surface's N at 2.03 Å; counted from the monomer, though its vapour can be largely dimers; its class is unchecked against measurements", "r²SCAN+rVV10": -1.48, "rev-vdW-DF2": -1.29, "RPBE-D3": -1.37, "HSE06-D3": -1.56, "ωB97M-V": -1.45}, {"member": "AlMe2(OiPr)", "note": "0.7 per nm²; Al bonded to the surface's N at 1.99 Å, hydrogen-bonded; counted from the monomer, though its vapour can be largely dimers; its class is unchecked against measurements", "r²SCAN+rVV10": -1.84, "rev-vdW-DF2": -1.58, "RPBE-D3": -1.69, "HSE06-D3": -1.89, "ωB97M-V": -1.83}, {"member": "AlEt3", "note": "0.7 per nm²; Al bonded to the surface's N at 2.02 Å; counted from the monomer, though its vapour can be largely dimers; its class is unchecked against measurements", "r²SCAN+rVV10": -1.62, "rev-vdW-DF2": -1.42, "RPBE-D3": -1.51, "HSE06-D3": -1.72, "ωB97M-V": -1.63}, {"member": "Al(NMe2)3", "note": "0.7 per nm²; Al bonded to the surface's N at 2.00 Å, hydrogen-bonded; counted from the monomer, though its vapour can be largely dimers; its class is unchecked against measurements", "r²SCAN+rVV10": -1.39, "rev-vdW-DF2": -1.16, "RPBE-D3": -1.34, "HSE06-D3": -1.46, "ωB97M-V": -1.42}], "agreement": {"margin": 0.05, "all methods": {"on_each_member's_sign": {"agree": 8, "disagree": 0}, "on_each_pair's_order": {"agree": 25, "disagree": 0, "too_close_to_tell": 3}}, "rev-vdW-DF2 against r²SCAN+rVV10": {"on_each_member's_sign": {"agree": 8, "disagree": 0}, "on_each_pair's_order": {"agree": 26, "disagree": 0, "too_close_to_tell": 2}, "mean_difference": 0.21, "mean_absolute_difference_as_percent_of_the_mean_size": 11.8, "mean_absolute_difference_in_changes_between_members_as_percent_of_their_mean_size": 7.9}, "RPBE-D3 against r²SCAN+rVV10": {"on_each_member's_sign": {"agree": 8, "disagree": 0}, "on_each_pair's_order": {"agree": 25, "disagree": 0, "too_close_to_tell": 3}, "mean_difference": 0.124, "mean_absolute_difference_as_percent_of_the_mean_size": 7.0, "mean_absolute_difference_in_changes_between_members_as_percent_of_their_mean_size": 10.0}, "HSE06-D3 against r²SCAN+rVV10": {"on_each_member's_sign": {"agree": 8, "disagree": 0}, "on_each_pair's_order": {"agree": 26, "disagree": 0, "too_close_to_tell": 2}, "mean_difference": -0.1, "mean_absolute_difference_as_percent_of_the_mean_size": 5.6, "mean_absolute_difference_in_changes_between_members_as_percent_of_their_mean_size": 11.6}, "ωB97M-V against r²SCAN+rVV10": {"on_each_member's_sign": {"agree": 8, "disagree": 0}, "on_each_pair's_order": {"agree": 26, "disagree": 0, "too_close_to_tell": 2}, "mean_difference": 0.015, "mean_absolute_difference_as_percent_of_the_mean_size": 1.4, "mean_absolute_difference_in_changes_between_members_as_percent_of_their_mean_size": 7.0}}}]}